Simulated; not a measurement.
{"formula": "Y6IrCl10", "space_group": "P-1", "property": "orbital make-up of the electronic states", "method": {"name": "r²SCAN+rVV10, with Löwdin's projections of the states", "program": "our DFT code", "known_error": "In our tests on 61 crystals, our DFT code and VASP agreed within 0.05 eV on a centre and 1 point on a share nine times in ten, but another choice of orbitals often changes a share by 10 to 60% of itself, and typically moves a centre by 0.1 eV, or by 0.3 for an early metal's d and 0.7 for a metal's p."}, "notes": ["Our DFT code projects the states on free atoms' orbitals, made orthogonal by Löwdin's method, and our own script averages over energy, so counts and shares are approximate.", "A shell's centre is the mean energy of the middle 80% of its filled states, over all its element's atoms, and its marks are the means around their 10% and 90% points. Its count includes its share of the bonds, so a formally empty shell has one too.", "Energies are from the Fermi level, and states are counted down to −12 eV, or −17 for Y 4d and Cl 3p. A shell may have gaps between its marks, so its centre is a mean and needn't be a level. Weight in a distant band can pull a mark far out, and the centre too.", "Densities of states are of both spins, and are converged to about 5%, except beside narrow peaks and in dips. Those at the Fermi level are averaged over about 0.1 eV, so beside a steep edge they take in its tail.", "The rest of the states lies in shells that aren't named, such as most elements' outer s, or in no orbital, as between the atoms. Most metals' empty p shells aren't projected on, so their neighbours' counts and shares take in part of that weight.", "The d shell of Y is wide enough to take in part of the neighbours' states, so its weight in the filled states and at the Fermi level can be too high.", "These states are calculated without spin–orbit coupling, which would split Ir 5d.", "The remaining notes are on the crystal's structure and ground state.", "Without a U, r²SCAN+rVV10 can turn an insulating oxide or halide with moments into a metal.", "r²SCAN+rVV10 can give a metal moments that are too large, or that the real one lacks, and can choose the wrong order."], "structure": {"cell": {"a": 7.027, "b": 8.723, "c": 8.774, "alpha": 110.49, "beta": 97.06, "gamma": 107.26}, "sites": [["Y", "2i", 0.021, 0.6863, 0.8959], ["Y", "2i", 0.1384, 0.0526, 0.7455], ["Y", "2i", 0.3852, 0.1545, 0.1994], ["Ir", "1a", 0, 0, 0], ["Cl", "2i", 0.0959, 0.374, 0.8326], ["Cl", "2i", 0.1936, 0.733, 0.638], ["Cl", "2i", 0.2562, 0.0839, 0.4605], ["Cl", "2i", 0.3716, 0.4743, 0.2874], ["Cl", "2i", 0.4445, 0.8232, 0.0787]], "relaxed_in": "r²SCAN+rVV10", "starting_structure": "a guess, made by putting other elements into another crystal's structure, and relaxing or resizing it with learned potentials"}, "values": {"filled_shells": {"Y 4d": {"electrons_per_atom": 1.7, "centre_eV": -3.59, "lower_mark_eV": -6.9, "upper_mark_eV": -0.3}, "Ir 5d": {"electrons_per_atom": 7.8, "centre_eV": -3.27, "lower_mark_eV": -3.5, "upper_mark_eV": -3.1}, "Cl 3p": {"electrons_per_atom": 5.4, "centre_eV": -6.08, "lower_mark_eV": -7.1, "upper_mark_eV": -5.1}}, "states_at_the_fermi_level_per_eV_per_atom": 0.094, "mean_states_per_eV_per_atom_in_ranges_from_the_fermi_level": {"−1.5 to 0 eV": 0.2, "−0.3 to 0 eV": 0.17, "0 to 0.3 eV": 0.2, "0 to 1.5 eV": 0.28}, "shares_at_the_fermi_level_percent": {"Y 4d": 75, "Cl 3p": 7, "the rest": 18}, "states_at_the_fermi_level_per_eV_per_atom_of_its_element": {"Y 4d": 0.2, "Ir 5d": 0.005, "Cl 3p": 0.011}}, "ground_state": {"method": "r²SCAN+rVV10", "program": "our DFT code", "energy_above_hull_meV_per_atom": 0, "magnetic_order": "ferromagnetic"}, "notes_on_the_results": {"notes": ["Within 1.5 eV of the Fermi level the density of states, per eV and atom and averaged over about 0.1 eV, is highest (0.88) at the upper end of that range. Unaveraged, it is under 0.002, as in a gap or a very light band, from about −3.02 to −0.87 eV.", "The remaining notes are on the crystal's structure and ground state.", "The ground state's Fermi level lies about 0.2 eV below a gap of about 0.8 eV, with 1 hole between them for every 17 atoms.", "Spin–orbit coupling takes the ground state's density of states at the Fermi level from 0.09 to 0.12 per eV per atom."]}, "run_times": {"this_property": ["Our DFT code, r²SCAN+rVV10 single point with density of states (17 atoms, 150 k-points, 810-point k-mesh for the density of states, spin-polarised): 4.4 min on 16 vCPUs (AMD EPYC)."]}}